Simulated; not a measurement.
{"material": "P-3m1 Sb₂Te(0001) on Pnnm RuP₂(010)", "family": "metals on semiconductors and insulators", "design": {"substrate": "RuP2", "film": "Sb2Te", "fit": 1}, "method": "One abrupt interface between two stoichiometric slabs in vacuum, at 0 K, with the film strained to the substrate. Indices are on the axes of each space group's standard setting. Each crystal was relaxed beforehand in r²SCAN+rVV10 in VASP. The learned potential PET-MAD ranked its faces and endings, and with D3 chose the arrangement, and but for magnetic metals and some other magnets set the film's thinning and inner displacements and each slab's far face, which DFT holds as they are. r²SCAN+rVV10 in our DFT code (PAW, 480 eV, dipole correction) relaxed up to 6 Å on each side of the interface, and the same atoms of each slab alone, for up to three pairs of endings. The values are those of the pair with the highest work of separation less the cost of its two cuts, which is the potential's less what the bare slabs gain in DFT. Band edges are those of the unstrained bulk crystals in HSE06, plus any spin–orbit shift from r²SCAN in VASP, lined up by the atoms' potentials in each slab's middle, and followed to the interface along any field there.", "check_against_measurements": {"summary": "The barriers were compared with published measurements on 249 pairs, whatever face was measured and with a pair's two barriers related by its measured gap, and were 0.45 eV off for electrons and 0.53 for holes (root mean square), with the largest misses on wide gaps. Their differences between two substrates under one metal beat predicting none, though for electrons only narrowly without the gaps of over 5 eV, but those between two metals on one substrate didn't: they were 0.44 eV off against 0.38, though 70% of those measured at 0.2 eV or more had the right sign. The works were compared with those of 62 pairs, mostly from liquid drops on ceramics or glass and then raised by 28% (the median by which the solid metals' calculated surface energies exceed their liquids' measured surface tensions), and were 0.76 J/m² too high on average, most of all on nitrides, SiC and diamond, and their differences were worse than predicting none (1.04 against 0.54 J/m²). The dipole is unchecked. Where two metals' barriers were calculated to differ by 0.65 eV or more, the measured difference was typically a third of that, so a ranking of metals is the calculation's, and may not hold in real contacts. The 25 electron barriers that were calculated at 0.6 eV or less, with 1.5 eV or more for holes, were 0.5 eV too low on average. About a fifth of the library was added after this comparison: most of its magnets, ordered alloys and semimetals, every crystal of over 24 atoms, and those with Pr, Nd or a noble gas. Eleven electron barriers with those metals, seven of them Cr's, were then 0.77 eV off, or 0.43 without Cr on BN, which was 2.2 eV too low. Three more were stopped unfinished.", "properties": {"electron barrier": {"bar": "missed, with an error in a change of substrate of 0.63 eV, against a bar of 0.40 and 1.31 for predicting no change", "least_change_taken_as_resolved": "0.65 eV"}, "hole barrier": {"bar": "missed, with an error in a change of substrate of 0.80 eV, against a bar of 0.40 and 1.71 for predicting no change", "least_change_taken_as_resolved": "0.8 eV"}}, "failed": {"a barrier's change between two metals on one substrate": "an error of 0.44 eV, against a bar of 0.40 and 0.38 for predicting no change", "work of separation": "an error in a change of 1.04 J/m², against a bar of 0.45 and 0.54 for predicting no change"}}, "known_limit": "Against measurements of liquid metals on crystals with a gap, this method's works of separation did worse than predicting no change. They are those of ideal, clean faces, and can be many times the measured ones, above all on diamond, SiC and nitrides.", "warnings": ["Nothing tests how far the two crystals would react in time, or whether this interface could be grown. Other faces, endings or oxygen contents can give very different values."], "caution": "Some of these results are doubtful; see the notes after them.", "substrate": {"formula": "RuP2", "space_group": "Pnnm", "lattice_lengths_A": [5.105, 5.891, 2.889], "face": "(010)", "cells_in_the_ending": 1, "outer_planes_before_relaxing": "P, Ru at 0.7 Å, P at 1.5 Å, P at 2.9 Å", "on_the_relaxed_bare_face": "each element's outermost atom lies at a depth of 0.0 Å for P and 0.9 Å for Ru", "hse06_gap_eV": 1.05, "r2scan_rvv10_gap_without_spin_orbit_coupling_eV": 0.61, "spin_orbit_coupling_included": true, "bare_ionisation_energy_eV": 6.23, "bare_electron_affinity_eV": 5.18}, "film": {"formula": "Sb2Te", "space_group": "P-3m1", "lattice_lengths_A": [4.316, 4.316, 17.768], "face": "(0001)", "cells_in_the_ending": 1, "outer_planes_before_relaxing": "Sb, Sb at 1.5 Å", "on_the_relaxed_bare_face": "each element's outermost atom lies at a depth of 0.0 Å for Sb and 7.7 Å for Te", "note": "The lattice lengths are the unstrained crystal's, and the bare levels the strained film's.", "bare_work_function_eV": 4.58}, "fit": "7 cells of Sb₂Te(0001) on 8 of RuP₂(010), with [1-540] along [001], in 118.0 Å² and 255 atoms; the film is strained by +3.2% and +1.2% in the plane and −3.1% along its normal", "values": {"electron_barrier_eV": -0.03, "hole_barrier_eV": 1.08, "work_of_separation_J_per_m2": 0.76, "shortest_distance_across_A": 2.55, "interface_dipole_eV": -0.57}, "standard_errors": {"electron_barrier_eV": 0.2, "hole_barrier_eV": 0.2, "interface_dipole_eV": 0.2}, "definitions": {"electron_barrier_eV": "The substrate's conduction edge less the Fermi level.", "hole_barrier_eV": "The Fermi level less the substrate's valence edge.", "work_of_separation_J_per_m2": "The energy to part the interface into two relaxed slabs, with the film still strained.", "shortest_distance_across_A": "The shortest distance between an atom of the substrate and one of the film.", "interface_dipole_eV": "How far joining raises the film's levels against the substrate's, from where a common vacuum level puts them.", "standard_errors": "Rough allowances for tied endings, a field in a slab, charge in r²SCAN's bands or a semimetal's gap on the k-mesh. They aren't statistical, and leave out the method's own error."}, "search": ["the learned potential PET-MAD, with D3's dispersion, relaxed 32 placings of 2 pairs of endings, and has a work of separation of 1.02 J/m² for this one", "RuP₂ ends, before relaxing and in one cell of its face, in P, Ru at 0.7 Å, P at 1.5 Å, P at 2.9 Å", "Sb₂Te ends, before relaxing and in one cell of its face, in Sb, Sb at 1.5 Å"], "other_endings": ["in the same DFT with Sb₂Te ending in Te, Sb at 1.7 Å, which ranks 0.34 J/m² behind: electron barrier −0.06 eV, hole barrier 1.11 eV, dipole −0.40 eV and work of separation 0.42 J/m², with a bare work function of 4.72 eV for Sb₂Te and Te–P nearest across (its joined cell's furthest atom, of Te, moved 0.66 Å; less sure, for charge in r²SCAN's own bands, a negative barrier and states deep in a bare slab's gap)"], "bonding": "shortest distance across 2.55 Å (Sb–P, the film's atom first); contacts within 1.17 times their covalent radii and 0.7 Å of both atoms' shortest: Sb–P 5.1 per nm² at 2.55–2.87 Å, Sb–Ru 5.1 per nm² at 2.80–3.28 Å", "structure": {"cell_A": [[-11.556, 0.0, 0.0], [-5.778, -10.209, 0.0], [0.0, 0.0, 51.84]], "symbols": "P Ru P P Ru P P Ru P P Ru P P Ru P P Ru P P Ru P P Ru P P Ru P P Ru P P Ru P P Ru P P Ru P P Ru P P Ru P P Ru P P Ru P P Ru P P Ru P P Ru P P Ru P P Ru P P Ru P P Ru P P Ru P P Ru P P Ru P P Ru P P Ru P P Ru P P Ru P P Ru P P Ru P P Ru P P Ru P P Ru P P Ru P P Ru P P Ru P P Ru P P Ru P P Ru P P Ru P P Ru P P Ru P P Ru P P Ru P P Ru P P Ru P P Ru P P Ru P P Ru P P Ru P P Ru P P Ru P P Ru P P Ru P P Ru P P Ru P P Ru P P Ru P P Ru P P Ru P P Ru P Te Sb Te Sb Te Sb Sb Sb Sb Te Sb Te Sb Te Sb Sb Sb Sb Te Sb Te Sb Te Sb Sb Sb Sb Te Sb Te Sb Te Sb Sb Sb Sb Te Sb Te Sb Te Sb Sb Sb Sb Te Sb Te Sb Te Sb Sb Sb Sb Te Sb Te Sb Te Sb Sb Sb Sb", "substrate_atoms": 192, "positions_from_the_learned_potential_A": [[-11.56, -0.81, 6.6], [-10.11, -2.52, 7.4], [-11.56, -4.25, 8.05], [-10.11, -1.72, 9.49], [-11.55, -5.1, 10.26], [-10.11, -3.39, 10.98], [-11.56, -0.83, 12.44], [-10.11, -2.55, 13.19], [-11.56, -4.28, 13.93], [-10.11, -1.72, 15.39], [-11.56, -5.1, 16.13], [-10.11, -3.38, 16.88], [-11.56, -0.83, 18.33], [-10.11, -2.55, 19.08], [-11.56, -4.28, 19.82], [-10.11, -1.72, 21.28], [-11.56, -5.1, 22.02], [-10.11, -3.38, 22.77], [-11.55, -0.84, 24.22], [-10.11, -2.56, 24.96], [-11.56, -4.26, 25.74], [-10.11, -1.68, 27.11], [-11.61, -5.0, 27.92], [-10.05, -3.35, 28.53], [-8.67, -0.81, 6.6], [-7.22, -2.52, 7.4], [-8.67, -4.25, 8.05], [-7.22, -1.72, 9.49], [-8.67, -5.1, 10.26], [-7.22, -3.39, 10.98], [-8.67, -0.83, 12.44], [-7.22, -2.55, 13.19], [-8.67, -4.28, 13.93], [-7.22, -1.72, 15.39], [-8.67, -5.1, 16.13], [-7.22, -3.38, 16.88], [-8.67, -0.83, 18.33], [-7.22, -2.55, 19.08], [-8.67, -4.28, 19.82], [-7.22, -1.72, 21.28], [-8.67, -5.1, 22.02], [-7.22, -3.38, 22.77], [-8.65, -0.83, 24.23], [-7.21, -2.55, 24.97], [-8.66, -4.27, 25.73], [-7.18, -1.68, 27.17], [-8.64, -5.08, 27.86], [-7.21, -3.36, 28.6], [-14.44, -5.91, 6.6], [-13.0, -7.62, 7.4], [-14.44, -9.35, 8.05], [-13.0, -6.82, 9.49], [-14.44, -10.21, 10.26], [-13.0, -8.49, 10.98], [-14.44, -5.93, 12.44], [-13.0, -7.66, 13.19], [-14.44, -9.38, 13.93], [-13.0, -6.83, 15.39], [-8.67, 0.0, 16.13], [-13.0, -8.48, 16.88], [-14.44, -5.93, 18.33], [-13.0, -7.66, 19.08], [-14.44, -9.38, 19.82], [-13.0, -6.83, 21.28], [-8.67, 0.0, 22.02], [-13.0, -8.48, 22.77], [-14.45, -5.94, 24.22], [-13.0, -7.64, 24.96], [-14.42, -9.39, 25.72], [-13.02, -6.76, 27.13], [-14.44, -10.21, 27.88], [-13.08, -8.39, 28.59], [-5.78, -0.81, 6.6], [-4.34, -2.52, 7.4], [-5.78, -4.25, 8.05], [-4.33, -1.72, 9.49], [-5.78, -5.1, 10.26], [-4.33, -3.39, 10.98], [-5.78, -0.83, 12.44], [-4.33, -2.55, 13.19], [-5.78, -4.28, 13.93], [-4.33, -1.72, 15.39], [-5.78, -5.1, 16.13], [-4.33, -3.38, 16.88], [-5.78, -0.83, 18.33], [-4.33, -2.55, 19.08], [-5.78, -4.28, 19.82], [-4.33, -1.72, 21.28], [-5.78, -5.1, 22.02], [-4.33, -3.38, 22.77], [-5.78, -0.82, 24.25], [-4.34, -2.55, 24.98], [-5.79, -4.28, 25.7], [-4.38, -1.59, 27.18], [-5.78, -5.08, 27.79], [-4.38, -3.37, 28.47], [-11.56, -5.91, 6.6], [-10.11, -7.62, 7.4], [-11.56, -9.35, 8.05], [-10.11, -6.82, 9.49], [-11.55, -10.21, 10.26], [-10.11, -8.49, 10.98], [-11.56, -5.93, 12.44], [-10.11, -7.66, 13.19], [-11.56, -9.38, 13.93], [-10.11, -6.83, 15.39], [-5.78, 0.0, 16.13], [-10.11, -8.48, 16.88], [-11.56, -5.93, 18.33], [-10.11, -7.66, 19.08], [-11.56, -9.38, 19.82], [-10.11, -6.83, 21.28], [-5.78, 0.0, 22.02], [-10.11, -8.48, 22.77], [-11.56, -5.92, 24.24], [-10.12, -7.64, 24.96], [-11.56, -9.35, 25.76], [-10.14, -6.74, 27.12], [-11.55, -10.07, 27.94], [-10.05, -8.37, 28.55], [-2.89, -0.81, 6.6], [-1.45, -2.52, 7.4], [-2.89, -4.25, 8.05], [-1.44, -1.72, 9.49], [-14.44, -5.1, 10.26], [-13.0, -3.39, 10.98], [-2.89, -0.83, 12.44], [-1.44, -2.55, 13.19], [-2.89, -4.28, 13.93], [-1.44, -1.72, 15.39], [-2.89, -5.1, 16.13], [-13.0, -3.38, 16.88], [-2.89, -0.83, 18.33], [-1.44, -2.55, 19.08], [-2.89, -4.28, 19.82], [-1.44, -1.72, 21.28], [-2.89, -5.1, 22.02], [-13.0, -3.38, 22.77], [-2.9, -0.82, 24.23], [-1.45, -2.54, 24.93], [-2.89, -4.27, 25.7], [-1.46, -1.65, 27.04], [-2.9, -5.03, 27.81], [-13.07, -3.25, 28.49], [-8.67, -5.91, 6.6], [-7.22, -7.62, 7.4], [-8.67, -9.35, 8.05], [-7.22, -6.82, 9.49], [-8.67, -10.21, 10.26], [-7.22, -8.49, 10.98], [-8.67, -5.93, 12.44], [-7.22, -7.66, 13.19], [-8.67, -9.38, 13.93], [-7.22, -6.83, 15.39], [-2.89, 0.0, 16.13], [-7.22, -8.48, 16.88], [-8.67, -5.93, 18.33], [-7.22, -7.66, 19.08], [-8.67, -9.38, 19.82], [-7.22, -6.83, 21.28], [-2.89, 0.0, 22.02], [-7.22, -8.48, 22.77], [-8.67, -5.93, 24.23], [-7.22, -7.66, 24.95], [-8.68, -9.36, 25.72], [-7.21, -6.8, 27.1], [-8.64, -10.14, 27.84], [-7.19, -8.42, 28.56], [-5.78, -5.91, 6.6], [-4.34, -7.62, 7.4], [-5.78, -9.35, 8.05], [-4.33, -6.82, 9.49], [-17.33, -10.21, 10.26], [-15.89, -8.49, 10.98], [-5.78, -5.93, 12.44], [-4.33, -7.66, 13.19], [-5.78, -9.38, 13.93], [-4.33, -6.83, 15.39], [0.0, 0.0, 16.13], [-15.89, -8.48, 16.88], [-5.78, -5.93, 18.33], [-4.33, -7.66, 19.08], [-5.78, -9.38, 19.82], [-4.33, -6.83, 21.28], [0.0, 0.0, 22.02], [-15.89, -8.48, 22.77], [-5.77, -5.95, 24.22], [-15.89, -7.67, 24.98], [-5.77, -9.39, 25.7], [-4.32, -6.76, 27.14], [-5.79, -10.18, 27.81], [-15.89, -8.5, 28.48], [-13.97, -10.1, 45.24], [-13.16, -7.67, 43.61], [-15.66, -8.17, 41.7], [-14.03, -10.13, 39.82], [-13.21, -7.7, 38.18], [-15.67, -8.18, 35.74], [-14.04, -10.13, 34.26], [-13.01, -7.93, 31.99], [-15.79, -8.06, 30.97], [-7.37, -4.26, 45.24], [-6.55, -1.84, 43.61], [-9.05, -2.34, 41.7], [-7.43, -4.3, 39.82], [-6.61, -1.87, 38.18], [-9.07, -2.34, 35.74], [-7.43, -4.31, 34.32], [-6.77, -1.88, 32.31], [-8.91, -1.63, 30.2], [-4.07, -1.34, 45.24], [-9.03, -9.13, 43.61], [-11.53, -9.63, 41.7], [-4.12, -1.38, 39.82], [-9.08, -9.16, 38.18], [-11.54, -9.63, 35.74], [-4.13, -1.33, 34.23], [-9.02, -9.22, 32.12], [-11.4, -10.02, 30.71], [-3.24, -5.72, 45.24], [-2.43, -3.3, 43.61], [-4.93, -3.8, 41.7], [-3.3, -5.76, 39.82], [-2.48, -3.33, 38.18], [-4.94, -3.8, 35.74], [-3.29, -5.74, 34.24], [-2.31, -3.44, 32.17], [-4.91, -3.69, 30.96], [-11.5, -2.8, 45.24], [-10.68, -0.38, 43.61], [-1.62, -0.88, 41.7], [-11.55, -2.84, 39.82], [-10.73, -0.41, 38.18], [-1.64, -0.88, 35.74], [-11.53, -2.85, 34.27], [-10.95, -0.44, 31.94], [-1.85, -1.1, 30.34], [-10.67, -7.18, 45.24], [-9.85, -4.76, 43.61], [-12.35, -5.25, 41.7], [-10.73, -7.21, 39.82], [-9.91, -4.78, 38.18], [-12.37, -5.26, 35.74], [-10.66, -7.11, 34.11], [-9.95, -4.88, 32.18], [-12.28, -5.47, 30.61], [-6.54, -8.64, 45.24], [-5.73, -6.21, 43.61], [-8.23, -6.71, 41.7], [-6.6, -8.67, 39.82], [-5.78, -6.24, 38.18], [-8.24, -6.72, 35.74], [-6.6, -8.63, 34.25], [-6.1, -6.2, 32.1], [-8.47, -6.74, 30.38]], "relaxed_positions_A": [[-11.56, -0.81, 6.6], [-10.11, -2.52, 7.4], [-11.56, -4.25, 8.05], [-10.11, -1.72, 9.49], [-11.55, -5.1, 10.26], [-10.11, -3.39, 10.98], [-11.56, -0.83, 12.44], [-10.11, -2.55, 13.19], [-11.56, -4.28, 13.93], [-10.11, -1.72, 15.39], [-11.56, -5.1, 16.13], [-10.11, -3.38, 16.88], [-11.56, -0.83, 18.33], [-10.11, -2.55, 19.08], [-11.56, -4.28, 19.82], [-10.11, -1.72, 21.28], [-11.56, -5.1, 22.02], [-10.11, -3.38, 22.77], [-11.54, -0.85, 24.21], [-10.1, -2.57, 24.97], [-11.55, -4.28, 25.73], [-10.09, -1.72, 27.12], [-11.61, -5.05, 27.89], [-10.05, -3.38, 28.59], [-8.67, -0.81, 6.6], [-7.22, -2.52, 7.4], [-8.67, -4.25, 8.05], [-7.22, -1.72, 9.49], [-8.67, -5.1, 10.26], [-7.22, -3.39, 10.98], [-8.67, -0.83, 12.44], [-7.22, -2.55, 13.19], [-8.67, -4.28, 13.93], [-7.22, -1.72, 15.39], [-8.67, -5.1, 16.13], [-7.22, -3.38, 16.88], [-8.67, -0.83, 18.33], [-7.22, -2.55, 19.08], [-8.67, -4.28, 19.82], [-7.22, -1.72, 21.28], [-8.67, -5.1, 22.02], [-7.22, -3.38, 22.77], [-8.66, -0.84, 24.21], [-7.21, -2.54, 24.96], [-8.64, -4.29, 25.73], [-7.18, -1.69, 27.14], [-8.61, -5.09, 27.85], [-7.26, -3.32, 28.6], [-14.44, -5.91, 6.6], [-13.0, -7.62, 7.4], [-14.44, -9.35, 8.05], [-13.0, -6.82, 9.49], [-14.44, -10.21, 10.26], [-13.0, -8.49, 10.98], [-14.44, -5.93, 12.44], [-13.0, -7.66, 13.19], [-14.44, -9.38, 13.93], [-13.0, -6.83, 15.39], [-8.67, 0.0, 16.13], [-13.0, -8.48, 16.88], [-14.44, -5.93, 18.33], [-13.0, -7.66, 19.08], [-14.44, -9.38, 19.82], [-13.0, -6.83, 21.28], [-8.67, 0.0, 22.02], [-13.0, -8.48, 22.77], [-14.45, -5.94, 24.22], [-13.0, -7.64, 24.95], [-14.42, -9.39, 25.7], [-13.02, -6.78, 27.12], [-14.43, -10.22, 27.85], [-13.08, -8.39, 28.63], [-5.78, -0.81, 6.6], [-4.34, -2.52, 7.4], [-5.78, -4.25, 8.05], [-4.33, -1.72, 9.49], [-5.78, -5.1, 10.26], [-4.33, -3.39, 10.98], [-5.78, -0.83, 12.44], [-4.33, -2.55, 13.19], [-5.78, -4.28, 13.93], [-4.33, -1.72, 15.39], [-5.78, -5.1, 16.13], [-4.33, -3.38, 16.88], [-5.78, -0.83, 18.33], [-4.33, -2.55, 19.08], [-5.78, -4.28, 19.82], [-4.33, -1.72, 21.28], [-5.78, -5.1, 22.02], [-4.33, -3.38, 22.77], [-5.78, -0.82, 24.23], [-4.33, -2.52, 24.96], [-5.76, -4.26, 25.73], [-4.33, -1.6, 27.12], [-5.73, -4.96, 27.88], [-4.25, -3.21, 28.57], [-11.56, -5.91, 6.6], [-10.11, -7.62, 7.4], [-11.56, -9.35, 8.05], [-10.11, -6.82, 9.49], [-11.55, -10.21, 10.26], [-10.11, -8.49, 10.98], [-11.56, -5.93, 12.44], [-10.11, -7.66, 13.19], [-11.56, -9.38, 13.93], [-10.11, -6.83, 15.39], [-5.78, 0.0, 16.13], [-10.11, -8.48, 16.88], [-11.56, -5.93, 18.33], [-10.11, -7.66, 19.08], [-11.56, -9.38, 19.82], [-10.11, -6.83, 21.28], [-5.78, 0.0, 22.02], [-10.11, -8.48, 22.77], [-11.55, -5.94, 24.22], [-10.11, -7.64, 24.97], [-11.56, -9.36, 25.73], [-10.11, -6.78, 27.15], [-11.57, -10.09, 27.91], [-10.07, -8.39, 28.61], [-2.89, -0.81, 6.6], [-1.45, -2.52, 7.4], [-2.89, -4.25, 8.05], [-1.44, -1.72, 9.49], [-14.44, -5.1, 10.26], [-13.0, -3.39, 10.98], [-2.89, -0.83, 12.44], [-1.44, -2.55, 13.19], [-2.89, -4.28, 13.93], [-1.44, -1.72, 15.39], [-2.89, -5.1, 16.13], [-13.0, -3.38, 16.88], [-2.89, -0.83, 18.33], [-1.44, -2.55, 19.08], [-2.89, -4.28, 19.82], [-1.44, -1.72, 21.28], [-2.89, -5.1, 22.02], [-13.0, -3.38, 22.77], [-2.88, -0.82, 24.22], [-1.44, -2.54, 24.95], [-2.89, -4.25, 25.7], [-1.43, -1.66, 27.08], [-2.85, -4.98, 27.81], [-12.98, -3.27, 28.57], [-8.67, -5.91, 6.6], [-7.22, -7.62, 7.4], [-8.67, -9.35, 8.05], [-7.22, -6.82, 9.49], [-8.67, -10.21, 10.26], [-7.22, -8.49, 10.98], [-8.67, -5.93, 12.44], [-7.22, -7.66, 13.19], [-8.67, -9.38, 13.93], [-7.22, -6.83, 15.39], [-2.89, 0.0, 16.13], [-7.22, -8.48, 16.88], [-8.67, -5.93, 18.33], [-7.22, -7.66, 19.08], [-8.67, -9.38, 19.82], [-7.22, -6.83, 21.28], [-2.89, 0.0, 22.02], [-7.22, -8.48, 22.77], [-8.65, -5.94, 24.22], [-7.2, -7.65, 24.98], [-8.65, -9.36, 25.73], [-7.16, -6.8, 27.2], [-8.59, -10.13, 27.87], [-7.15, -8.46, 28.68], [-5.78, -5.91, 6.6], [-4.34, -7.62, 7.4], [-5.78, -9.35, 8.05], [-4.33, -6.82, 9.49], [-17.33, -10.21, 10.26], [-15.89, -8.49, 10.98], [-5.78, -5.93, 12.44], [-4.33, -7.66, 13.19], [-5.78, -9.38, 13.93], [-4.33, -6.83, 15.39], [0.0, 0.0, 16.13], [-15.89, -8.48, 16.88], [-5.78, -5.93, 18.33], [-4.33, -7.66, 19.08], [-5.78, -9.38, 19.82], [-4.33, -6.83, 21.28], [0.0, 0.0, 22.02], [-15.89, -8.48, 22.77], [-5.77, -5.94, 24.23], [-15.88, -7.66, 24.99], [-5.76, -9.39, 25.7], [-4.32, -6.72, 27.19], [-5.75, -10.18, 27.8], [-15.83, -8.51, 28.51], [-14.18, -10.38, 45.38], [-13.36, -7.96, 43.75], [-15.86, -8.45, 41.83], [-14.23, -10.41, 39.96], [-13.41, -7.98, 38.32], [-15.87, -8.46, 35.88], [-14.2, -10.38, 34.38], [-13.22, -8.19, 32.06], [-16.02, -8.26, 31.03], [-7.57, -4.54, 45.38], [-6.76, -2.12, 43.75], [-9.26, -2.62, 41.83], [-7.63, -4.58, 39.96], [-6.81, -2.15, 38.32], [-9.27, -2.62, 35.88], [-7.64, -4.58, 34.47], [-6.78, -2.26, 32.21], [-8.86, -1.59, 30.15], [-4.27, -1.63, 45.38], [-9.23, -9.41, 43.75], [-11.73, -9.91, 41.83], [-4.33, -1.66, 39.96], [-9.29, -9.44, 38.32], [-11.75, -9.92, 35.88], [-4.34, -1.62, 34.37], [-9.17, -9.41, 32.21], [-11.53, -10.22, 30.73], [-3.45, -6.0, 45.38], [-2.63, -3.58, 43.75], [-5.13, -4.08, 41.83], [-3.5, -6.04, 39.96], [-2.68, -3.61, 38.32], [-5.14, -4.08, 35.88], [-3.5, -6.01, 34.37], [-2.66, -3.75, 32.14], [-5.22, -4.37, 30.84], [-11.7, -3.09, 45.38], [-10.88, -0.66, 43.75], [-1.83, -1.16, 41.83], [-11.76, -3.12, 39.96], [-10.94, -0.69, 38.32], [-1.84, -1.17, 35.88], [-11.77, -3.13, 34.4], [-11.16, -0.71, 31.74], [-2.19, -1.24, 30.42], [-10.87, -7.46, 45.38], [-10.06, -5.04, 43.75], [-12.56, -5.54, 41.83], [-10.93, -7.5, 39.96], [-10.11, -5.07, 38.32], [-12.57, -5.54, 35.88], [-10.88, -7.33, 34.23], [-10.16, -5.04, 32.21], [-12.49, -5.66, 30.67], [-6.75, -8.92, 45.38], [-5.93, -6.5, 43.75], [-8.43, -7.0, 41.83], [-6.81, -8.96, 39.96], [-5.99, -6.53, 38.32], [-8.45, -7.0, 35.88], [-6.8, -8.95, 34.41], [-6.33, -6.49, 32.41], [-8.63, -6.9, 30.6]], "largest_force_eV_per_A": 0.034}, "notes_on_the_results": {"warnings": ["Alone, the slab of RuP₂ has states deep in its gap, as a face that isn't fully reconstructed does. Its bare levels, the dipole and the work may therefore be far from a real surface's, and so may the line-up where the crystals hardly bond.", "The Fermi level has reached r²SCAN's own conduction band, whose carriers hold it back, so the barriers are less sure. The edges are read just behind the relaxed atoms.", "A negative barrier's size isn't reliable, since the edges were corrected after the charge had settled, and the k-mesh misses the band's extremum. It means that there is little or no barrier, and that the other is about the gap.", "Sb₂Te has few states at its Fermi level, which its faces, strain or doping can therefore move, and it's calculated without spin–orbit coupling. On this k-mesh its slab shows a gap of 0.17 eV, within which that level is unsure, and the standard errors allow half of it.", "The joined cell has rearranged, moving an atom of Sb in Sb₂Te by 1.2 Å, and another search could end elsewhere."]}, "run_times": ["structure search with the learned potential PET-MAD and D3 (255 atoms): 526 s on 16 vCPUs (AMD EPYC).", "r²SCAN+rVV10 potentials and edges of a bulk crystal in our DFT code (6 atoms): 6 s on 16 vCPUs (AMD EPYC).", "HSE06 band edges of a bulk crystal in our DFT code (6 atoms): 5 s on 16 vCPUs (AMD EPYC).", "r²SCAN+rVV10 relaxation of a slab in our DFT code, 5 runs (63 to 255 atoms): 92 to 2,287 s each on 16 vCPUs (Intel Xeon).", "r²SCAN+rVV10 single point of a slab in our DFT code, 3 runs (192 to 255 atoms): 213 to 571 s each on 60 vCPUs (AMD EPYC, Intel Xeon).", "r²SCAN+rVV10 single point of a slab in our DFT code, 2 runs (63 atoms): 95 to 134 s each on 16 vCPUs (AMD EPYC)."]}